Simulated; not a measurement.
{"series": "Cd in conducting borides, oxides and phosphides, between the sites", "what_changes": "the host", "about": "These values are gathered from the members' own records, and the series may have further members that aren't given here. A pair of members is compared in the methods that have both. The methods disagree on it if two put it in opposite orders, each by more than any stated margin, and it's otherwise too close to tell if one is within that margin. Signs are counted likewise. A percentage is null where the mean size is within the margin. Agreement between methods doesn't show that they're right.", "quantities": [{"quantity": "the solution energy from the guest's element, in eV", "methods_and_checks": [{"for": ["TiB₂", "ZrB₂", "NbB₂", "MoP", "HfB₂", "TaB₂", "IrO₂"], "about": "Calculated in the DFT code at 0 K, at r²SCAN's structures, which began from a learned potential's search. The other methods are single points. These solution energies haven't been checked against measurements."}, {"for": ["RuO₂"], "about": "The other methods are single points. These solution energies haven't been checked against measurements."}], "members": [{"member": "TiB₂", "note": "In its lowest form the guest has taken a host atom's site, and pushed that atom out. Its own record lists a doubt.", "r²SCAN": 13.22, "PBEsol": 12.81, "RPBE": 12.84, "optB86b-vdW": 12.78}, {"member": "ZrB₂", "note": "In its lowest form the guest has taken a host atom's site, and pushed that atom out. Its own record lists a doubt.", "r²SCAN": 10.82, "PBEsol": 10.8, "RPBE": 10.74, "optB86b-vdW": 10.65}, {"member": "NbB₂", "note": "In its lowest form the guest has taken a host atom's site, and pushed that atom out. Its own record lists a doubt.", "r²SCAN": 11.11, "PBEsol": 11.12, "RPBE": 11.0, "optB86b-vdW": 10.87}, {"member": "MoP", "note": "In its lowest form the guest has taken a host atom's site, and pushed that atom out.", "r²SCAN": 8.1, "PBEsol": 7.86, "RPBE": 7.74, "optB86b-vdW": 7.77}, {"member": "RuO₂"}, {"member": "HfB₂", "note": "In its lowest form the guest has taken a host atom's site, and pushed that atom out. Its own record lists a doubt.", "r²SCAN": 12.28, "PBEsol": 12.07, "RPBE": 11.89, "optB86b-vdW": 11.89}, {"member": "TaB₂", "note": "In its lowest form the guest has taken a host atom's site, and pushed that atom out. Its own record lists a doubt.", "r²SCAN": 11.42, "PBEsol": 11.37, "RPBE": 11.09, "optB86b-vdW": 11.07}, {"member": "IrO₂", "r²SCAN": 4.56, "PBEsol": 4.98, "RPBE": 4.84, "optB86b-vdW": 4.74}]}, {"quantity": "the migration barrier as an interstitial, along the easiest direction, in eV", "methods_and_checks": [{"for": ["TiB₂", "ZrB₂", "NbB₂", "MoP", "HfB₂", "TaB₂", "IrO₂"], "about": "Calculated in the DFT code at 0 K, at r²SCAN's structures, which began from a learned potential's search. The other methods are single points. Interstitials' barriers in compounds haven't been checked against measurements."}, {"for": ["RuO₂"], "about": "The other methods are single points. Interstitials' barriers in compounds haven't been checked against measurements."}], "members": [{"member": "TiB₂", "note": "In its lowest form the guest has taken a host atom's site, and pushed that atom out. Its own record lists a doubt.", "r²SCAN": 2.59, "PBEsol": 2.71, "RPBE": 2.56, "optB86b-vdW": 2.54}, {"member": "ZrB₂", "note": "In its lowest form the guest has taken a host atom's site, and pushed that atom out. Its own record lists a doubt.", "r²SCAN": 4.88, "PBEsol": 4.64, "RPBE": 4.73, "optB86b-vdW": 4.73}, {"member": "NbB₂", "note": "In its lowest form the guest has taken a host atom's site, and pushed that atom out. Its own record lists a doubt.", "r²SCAN": 2.85, "PBEsol": 2.69, "RPBE": 2.64, "optB86b-vdW": 2.76}, {"member": "MoP", "note": "In its lowest form the guest has taken a host atom's site, and pushed that atom out.", "r²SCAN": 1.12, "PBEsol": 1.21, "RPBE": 1.27, "optB86b-vdW": 1.22}, {"member": "RuO₂"}, {"member": "HfB₂", "note": "In its lowest form the guest has taken a host atom's site, and pushed that atom out. Its own record lists a doubt.", "r²SCAN": 4.44, "PBEsol": 4.65, "RPBE": 4.18, "optB86b-vdW": 4.47}, {"member": "TaB₂", "note": "In its lowest form the guest has taken a host atom's site, and pushed that atom out. Its own record lists a doubt.", "r²SCAN": 2.75, "PBEsol": 2.56, "RPBE": 2.58, "optB86b-vdW": 2.64}, {"member": "IrO₂", "note": "Its own record lists a doubt.", "r²SCAN": 0.02, "PBEsol": 0.0, "RPBE": 0.0, "optB86b-vdW": 0.0}]}]}